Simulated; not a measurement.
{"property": "how strain changes a point defect's energies", "host": "monoclinic HfO2", "formula": "HfO2", "defect": "Lu on a site of Hf paired with Sn on a site of Hf", "symbol": "Lu_Hf–Sn_Hf", "method": "Plane-wave PAW DFT, in a supercell of 144 sites with one k-point away from Γ, Gaussian smearing of 0.01 eV and no symmetry, at 0 K and without vibrations, dispersion or spin–orbit coupling. Each charge starts from its own lowest site, structure and spin, which a search of many sites, rebonded shapes and random moves had found in r²SCAN and HSE06, without strain and with an older build. HSE06 relaxed the atoms to 0.005 eV/Å without strain, and to 0.01 at each strain of the series. DD-r²SCAN, r²SCAN and HSEsol each moved the atoms again, without strain. Each method has its own lattice and elastic constants, and its cutoff's middle is 510 eV in HSE06, 570 eV in DD-r²SCAN, 570 eV in r²SCAN and 570 eV in HSEsol. DD-r²SCAN is a dielectric-dependent global hybrid on r²SCAN, whose 22.0% of exact exchange is the inverse of r²SCAN's optical permittivity. Each relaxed cell was searched for lower electronic states, with an open shell's net spin held. A strained one starts from the unstrained structure and magnetic order, so another form may come lower under strain. Dipoles come from the stress less the perfect supercell's, averaged over the defect's own symmetry. Charged formation energies have Kumagai and Oba's correction, with r²SCAN's static permittivity and its slope in the strain. Their dipoles take the band edge's own slope, in place of the program's estimated offset.", "known_error": "Against measurements, and as a share of their mean size, HSE06 missed the volumes of 12 dopants in Si, Ge, GaAs and diamond by 20% on average, the pressure shifts of 16 levels in Si, Ge, GaAs and InP by 19%, and the traceless dipoles of 6 defects in Si and diamond by 26%, with every clear sign right. Most of those levels' shifts are largely the band's own. No other host was checked, and so no oxide or nitride.", "definitions": "Strain and stress are positive in tension. The conventional cell's a lies along x and its b in the plane of x and y, and tensors are listed as xx, yy, zz, yz, xz and xy. The elastic dipole is minus the formation energy's slope in the strain, with the atoms' chemical potentials fixed. The relaxation volume is that energy's slope in the pressure, where 1 Å³ is 6.24 meV/GPa. It's the crystal's change of volume at a fixed number of sites. An atom's listed neighbours are only its nearest, and may leave out bonds that are over about a tenth longer. A charged defect's values depend on where its electrons go, and have the Fermi level tied to the valence band's top unless they name the conduction band. Where a strain splits either edge, dipoles and slopes take its mean, while the series takes the highest valence state and the lowest conduction one. Under biaxial strain the crystal is a film on the named plane with a free face, and under uniaxial stress a bar along the named direction with free sides, both by linear elasticity. The values hold only for the printed form and its copies under the host's symmetry. Any form on an unlike site or along an unlike bond wasn't strained, though it can lie close in energy and have slopes of the other sign.", "notes": ["By the search it can also take the charge -3, at which it wasn't strained.", "All the methods share a supercell and k-point that needn't have the host's symmetry. Where an unpaired electron has nearly equal orbitals to choose from, that can pick one or turn the dipole.", "r²SCAN has no value for the charge +1, since a carrier spread over the supercell."], "host_crystal": {"space_group": "P2_1/c", "a_b_c_Å": {"HSE06": [5.127, 5.174, 5.302], "DD-r²SCAN": [5.102, 5.164, 5.274], "r²SCAN": [5.113, 5.182, 5.295], "HSEsol": [5.083, 5.153, 5.247]}, "β_in_HSE06_degrees": 99.6, "volume_per_atom_Å3": {"HSE06": 11.56, "DD-r²SCAN": 11.42, "r²SCAN": 11.53, "HSEsol": 11.3}, "bulk_modulus_GPa": {"HSE06": 209, "DD-r²SCAN": 202, "r²SCAN": 195, "HSEsol": 197}, "elastic_constants_in_HSE06_GPa": {"C11": 358, "C12": 180, "C13": 107, "C15": 45, "C22": 421, "C23": 174, "C25": -9, "C33": 305, "C35": 2, "C44": 97, "C46": -11, "C55": 101, "C66": 141}, "band_gap_eV": {"HSE06": 5.72, "DD-r²SCAN": 6.59, "r²SCAN": 4.59, "HSEsol": 5.64}, "gap_under_pressure_meV_per_GPa": {"HSE06": 0.4, "DD-r²SCAN": 7.8, "r²SCAN": 5.4, "HSEsol": 11.3}, "dipole_to_add_per_unit_charge_for_the_conduction_band_in_HSE06_eV": [0.9, 1.7, -2.1, 0.0, -2.7, 0.0]}, "states": [{"charge": 1, "net_spin_μB": 2, "structure_in_HSE06": {"point_group_within_0.04_Å": "1", "in_words": "One Lu has 7 O at 2.18 to 2.37 Å, and lies on a site of Hf, which in the perfect crystal has 7 neighbours at a mean 2.15 Å. One Sn has 6 O at 2.00 to 2.13 Å, and lies 0.23 Å from a site of Hf, which in the perfect crystal has 7 neighbours at a mean 2.15 Å. The host's other largest moves are O by 0.38 Å. The largest moments, in μB, are 0.74 on O, 0.59 on O and 0.29 on O.", "nearest_atoms_Å": ["Lu -1.45 1.31 0.31", "Sn 1.44 -1.31 -0.31", "O -0.32 -2.26 -0.46", "O 0.64 0.25 0.67", "O 2.16 -2.49 1.24", "O 0.68 -0.49 -2.05", "O 2.56 -2.72 -1.36", "O 3.01 -0.08 -1.06", "O -2.14 -0.12 -1.18", "O -0.61 2.17 2.15", "O -0.10 2.87 -0.52", "O -2.56 -0.18 1.52", "O -3.03 2.55 1.31", "O -2.53 2.50 -1.37", "O 2.70 0.07 1.67"]}, "Bader_charges_and_volumes_in_HSE06": "Lu +2.26 e and 11.4 Å³; Sn +2.62 e and 9.7 Å³; the perfect host's Hf +2.77 e and 9.8 Å³; the perfect host's O -1.39 e and 12.5 Å³", "elastic_dipole_eV": {"HSE06": [8.5, 11.0, 13.8, -1.1, 2.1, 5.4], "DD-r²SCAN": [8.9, 11.0, 12.3, -2.7, 3.3, 6.2], "HSEsol": [7.2, 10.9, 11.6, -0.3, 2.3, 4.9]}, "relaxation_volume_Å3": {"HSE06": 8.4, "DD-r²SCAN": 7.9, "HSEsol": 7.3}, "relaxation_volume_with_the_Fermi_level_at_the_conduction_band_Å3": {"HSE06": 8.5, "DD-r²SCAN": 9.2, "HSEsol": 9.2}, "slopes_of_the_formation_energy": {"meV_per_%_of_biaxial_strain": {"(0 0 1)": {"HSE06": -60, "DD-r²SCAN": -72, "HSEsol": -66}}, "meV_per_%_of_strain_under_uniaxial_stress": {"[1 0 0]": {"HSE06": -14, "DD-r²SCAN": -19, "HSEsol": -8}}}}, {"charge": 0, "net_spin_μB": 1, "structure_in_HSE06": {"point_group_within_0.04_Å": "1", "in_words": "One Lu has 7 O at 2.12 to 2.39 Å, and lies on a site of Hf, which in the perfect crystal has 7 neighbours at a mean 2.15 Å. One Sn has 6 O at 2.00 to 2.12 Å, and lies 0.24 Å from a site of Hf, which in the perfect crystal has 7 neighbours at a mean 2.15 Å. The host's other largest moves are O by 0.41 Å. The largest moments, in μB, are 0.54 on O and 0.35 on O.", "nearest_atoms_Å": ["Lu -1.43 1.35 0.30", "Sn 1.42 -1.35 -0.30", "O -0.34 -2.29 -0.45", "O 0.63 0.21 0.69", "O 2.12 -2.55 1.25", "O 2.53 -2.77 -1.35", "O 0.65 -0.53 -2.04", "O -0.23 2.93 -0.47", "O 2.98 -0.13 -1.05", "O -2.15 -0.14 -1.17", "O -0.68 2.06 2.25", "O -3.06 2.53 1.32", "O -2.59 -0.21 1.53", "O -2.62 2.46 -1.37", "O 2.65 0.01 1.67"]}, "Bader_charges_and_volumes_in_HSE06": "Lu +2.25 e and 11.5 Å³; Sn +2.62 e and 9.6 Å³", "elastic_dipole_eV": {"HSE06": [7.5, 10.1, 12.0, 0.8, 1.0, 3.6], "DD-r²SCAN": [8.5, 9.9, 11.0, -1.0, 2.1, 4.4], "r²SCAN": [7.1, 8.7, 9.5, 0.1, 1.9, 3.5], "HSEsol": [6.5, 9.9, 10.6, 1.2, 1.1, 3.4]}, "relaxation_volume_Å3": {"HSE06": 7.5, "DD-r²SCAN": 7.4, "r²SCAN": 6.6, "HSEsol": 6.9}, "slopes_of_the_formation_energy": {"meV_per_%_of_biaxial_strain": {"(0 0 1)": {"HSE06": -62, "DD-r²SCAN": -73, "r²SCAN": -62, "HSEsol": -61}}, "meV_per_%_of_strain_under_uniaxial_stress": {"[1 0 0]": {"HSE06": -16, "DD-r²SCAN": -27, "r²SCAN": -19, "HSEsol": -12}}}}, {"charge": -1, "net_spin_μB": 0, "structure_in_HSE06": {"point_group_within_0.1_Å": "1", "in_words": "One Lu has 7 O at 2.14 to 2.35 Å, and lies on a site of Hf, which in the perfect crystal has 7 neighbours at a mean 2.15 Å. One Sn has 6 O at 1.99 to 2.17 Å, and lies on a site of Hf, which in the perfect crystal has 7 neighbours at a mean 2.15 Å.", "nearest_atoms_Å": ["Lu -1.42 1.30 0.25", "Sn 1.42 -1.30 -0.25", "O 0.41 0.19 0.59", "O -0.30 -2.35 -0.50", "O 2.11 -2.63 1.21", "O 0.68 -0.58 -2.09", "O 2.99 -0.16 -1.11", "O -0.24 2.92 -0.51", "O 2.53 -2.79 -1.38", "O -2.16 -0.18 -1.23", "O -0.66 2.03 2.21", "O -3.08 2.50 1.28", "O -2.61 -0.25 1.48", "O -2.62 2.43 -1.43"]}, "Bader_charges_and_volumes_in_HSE06": "Lu +2.24 e and 11.2 Å³; Sn +2.62 e and 9.7 Å³", "elastic_dipole_eV": {"HSE06": [11.2, 5.0, 6.9, 0.6, 2.4, 3.5], "DD-r²SCAN": [11.3, 4.6, 7.3, 0.5, 2.2, 3.5], "r²SCAN": [11.0, 5.0, 6.8, 0.4, 2.1, 3.1], "HSEsol": [11.4, 4.7, 7.7, 0.4, 2.0, 3.2]}, "relaxation_volume_Å3": {"HSE06": 6.1, "DD-r²SCAN": 6.6, "r²SCAN": 6.5, "HSEsol": 6.9}, "relaxation_volume_with_the_Fermi_level_at_the_conduction_band_Å3": {"HSE06": 6.0, "DD-r²SCAN": 5.3, "r²SCAN": 5.6, "HSEsol": 5.1}, "slopes_of_the_formation_energy": {"meV_per_%_of_biaxial_strain": {"(0 0 1)": {"HSE06": -90, "DD-r²SCAN": -82, "r²SCAN": -88, "HSEsol": -83}}, "meV_per_%_of_strain_under_uniaxial_stress": {"[1 0 0]": {"HSE06": -72, "DD-r²SCAN": -78, "r²SCAN": -73, "HSEsol": -79}}}}], "levels": [{"transition": "(+1/0)", "above_the_valence_band_eV": {"HSE06": 0.3, "DD-r²SCAN": 0.8, "HSEsol": 0.24}, "growth_of_its_distance_from_the_valence_band_meV_per_GPa": {"HSE06": -6, "DD-r²SCAN": -3, "HSEsol": -3}, "growth_of_its_distance_from_the_conduction_band_meV_per_GPa": {"HSE06": 6, "DD-r²SCAN": 11, "HSEsol": 14}}, {"transition": "(0/-1)", "notes": ["In r²SCAN it lies outside the gap."], "above_the_valence_band_eV": {"HSE06": 0.58, "DD-r²SCAN": 1.02, "r²SCAN": 0.0, "HSEsol": 0.53}, "growth_of_its_distance_from_the_valence_band_meV_per_GPa": {"HSE06": -9, "DD-r²SCAN": -5, "r²SCAN": 0, "HSEsol": 0}, "growth_of_its_distance_from_the_conduction_band_meV_per_GPa": {"HSE06": 9, "DD-r²SCAN": 13, "r²SCAN": 6, "HSEsol": 11}}], "agreement_of_the_methods": "Each of the defect's volumes and slopes has 3 to 4 methods. Of the 15 that aren't close to zero, they differ on the sign of 1 (the shift of (0/-1) from the valence band), and their range is a median 16% of the largest size. They differ on the order of the charges' volumes.", "series_in_HSE06": {"hydrostatic_pressure": {"volume_change_%": [-1.5, 0.0, 1.5], "pressure_GPa": [3.05, 0.0, -3.16], "band_gap_eV": [5.732, 5.718, 5.723], "charge_+1": {"change_in_formation_energy_meV": [154, 0, -175], "the_same_at_the_conduction_band_meV": [168, 0, -170], "mean_distance_from_Lu_to_its_7_nearest_O_Å": [2.241, 2.253, 2.265], "mean_distance_from_Sn_to_its_6_nearest_O_Å": [2.057, 2.062, 2.069]}, "charge_0": {"change_in_formation_energy_meV": [138, 0, -150], "mean_distance_from_Lu_to_its_6_nearest_O_Å": [2.228, 2.239, 2.253], "mean_distance_from_Sn_to_its_6_nearest_O_Å": [2.056, 2.061, 2.067]}, "charge_-1": {"change_in_formation_energy_meV": [124, 0, -117], "mean_distance_from_Lu_to_its_7_nearest_O_Å": [2.232, 2.244, 2.258], "mean_distance_from_Sn_to_its_6_nearest_O_Å": [2.082, 2.085, 2.09]}, "(+1/0)_above_the_valence_band_eV": [0.288, 0.304, 0.329], "(0/-1)_above_the_valence_band_eV": [0.566, 0.58, 0.613]}, "biaxial_strain_on_(0 0 1)": {"strain_%": [-2.0, -1.0, 0.0, 1.0, 2.0], "stress_GPa": [-8.91, -4.41, 0.0, 4.24, 8.28], "volume_change_per_unit_strain": 1.08, "band_gap_eV": [5.882, 5.782, 5.718, 5.67, 5.63], "rise_of_the_valence_top_beyond_its_mean_slope_meV": [-37, -8, 0, -7, -28], "charge_+1": {"change_in_formation_energy_meV": [47, 44, 0, -83, -197], "the_same_at_the_conduction_band_meV": [210, 108, 0, -131, -285], "mean_distance_from_Lu_to_its_7_nearest_O_Å": [2.234, 2.243, 2.253, 2.261, 2.269], "mean_distance_from_Sn_to_its_6_nearest_O_Å": [2.045, 2.054, 2.062, 2.07, 2.078]}, "charge_0": {"change_in_formation_energy_meV": [99, 57, 0, -70, -163], "mean_distance_from_Lu_to_its_6_nearest_O_Å": [2.226, 2.233, 2.239, 2.248, 2.267], "mean_distance_from_Sn_to_its_6_nearest_O_Å": [2.045, 2.053, 2.061, 2.069, 2.077]}, "charge_-1": {"change_in_formation_energy_meV": [192, 93, 0, -87, -168], "mean_distance_from_Lu_to_its_7_nearest_O_Å": [2.228, 2.236, 2.244, 2.253, 2.263], "mean_distance_from_Sn_to_its_6_nearest_O_Å": [2.064, 2.075, 2.085, 2.096, 2.107]}, "(+1/0)_above_the_valence_band_eV": [0.356, 0.317, 0.304, 0.317, 0.338], "(0/-1)_above_the_valence_band_eV": [0.674, 0.615, 0.58, 0.563, 0.575]}, "uniaxial_stress_along_[1 0 0]": {"strain_%": [-1.0, 0.0, 1.0], "stress_GPa": [-2.48, 0.0, 2.59], "volume_change_per_unit_strain": 0.49, "band_gap_eV": [5.737, 5.718, 5.7], "charge_+1": {"change_in_formation_energy_meV": [10, 0, -27], "the_same_at_the_conduction_band_meV": [29, 0, -45], "mean_distance_from_Lu_to_its_7_nearest_O_Å": [2.249, 2.253, 2.255], "mean_distance_from_Sn_to_its_6_nearest_O_Å": [2.061, 2.062, 2.064]}, "charge_0": {"change_in_formation_energy_meV": [12, 0, -18], "mean_distance_from_Lu_to_its_6_nearest_O_Å": [2.239, 2.239, 2.242], "mean_distance_from_Sn_to_its_6_nearest_O_Å": [2.06, 2.061, 2.062]}, "charge_-1": {"change_in_formation_energy_meV": [72, 0, -73], "mean_distance_from_Lu_to_its_7_nearest_O_Å": [2.241, 2.244, 2.248], "mean_distance_from_Sn_to_its_6_nearest_O_Å": [2.085, 2.085, 2.087]}, "(+1/0)_above_the_valence_band_eV": [0.306, 0.304, 0.313], "(0/-1)_above_the_valence_band_eV": [0.639, 0.58, 0.525]}}, "run_times": ["HSE06 relaxation and search for lower states of the perfect supercell, in the DFT code (144 atoms): 42 s on one H200.", "HSE06 relaxation and search for lower states, in the DFT code, 3 runs (144 atoms): 42 to 60 s each on one H100.", "HSE06 relaxations and searches for lower states under strain of the perfect supercell, in the DFT code, 2 runs (144 atoms): 76 to 92 s each on one H200.", "HSE06 relaxations and searches for lower states under strain of the perfect supercell, in the DFT code (144 atoms): 138 s on one H100.", "HSE06 relaxations and searches for lower states under strain, in the DFT code, 3 runs (144 atoms): 324 to 498 s each on one H100.", "DD-r²SCAN relaxation and search for lower states of the perfect supercell, in the DFT code (144 atoms): 56 s on one H200.", "DD-r²SCAN relaxation and search for lower states, in the DFT code, 3 runs (144 atoms): 66 to 91 s each on one H100.", "r²SCAN relaxation and search for lower states of the perfect supercell, in the DFT code (144 atoms): 178 s on 16 vCPUs (AMD EPYC).", "r²SCAN relaxation and search for lower states, in the DFT code, 3 runs (144 atoms): 258 to 424 s each on 16 vCPUs (AMD EPYC 9755, Intel Xeon 6975P-C).", "HSEsol relaxation and search for lower states of the perfect supercell, in the DFT code (144 atoms): 58 s on one H100.", "HSEsol relaxation and search for lower states, in the DFT code, 3 runs (144 atoms): 67 to 90 s each on one H100."]}